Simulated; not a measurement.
{"material": "I4/mcm CuAl₂(101) on P2₁/c HfO₂(111)", "family": "metals on semiconductors and insulators", "design": {"substrate": "HfO2", "film": "CuAl2", "fit": 1}, "method": "One abrupt interface between two stoichiometric slabs in vacuum, at 0 K, with the film strained to the substrate. Indices are on the axes of each space group's standard setting. Each crystal was relaxed beforehand in r²SCAN+rVV10 in VASP. The learned potential PET-MAD ranked its faces and endings, and with D3 chose the arrangement, and but for magnetic metals and some other magnets set the film's thinning and inner displacements and each slab's far face, which DFT holds as they are. r²SCAN+rVV10 in our DFT code (PAW, 480 eV, dipole correction) relaxed up to 6 Å on each side of the interface, and the same atoms of each slab alone, for up to three pairs of endings. The values are those of the pair with the highest work of separation less the cost of its two cuts, which is the potential's less what the bare slabs gain in DFT. Band edges are those of the unstrained bulk crystals in HSE06, plus any spin–orbit shift from r²SCAN in VASP, lined up by the atoms' potentials in each slab's middle, and followed to the interface along any field there.", "check_against_measurements": {"summary": "The barriers were compared with published measurements on 249 pairs, whatever face was measured and with a pair's two barriers related by its measured gap, and were 0.45 eV off for electrons and 0.53 for holes (root mean square), with the largest misses on wide gaps. Their differences between two substrates under one metal beat predicting none, though for electrons only narrowly without the gaps of over 5 eV, but those between two metals on one substrate didn't: they were 0.44 eV off against 0.38, though 70% of those measured at 0.2 eV or more had the right sign. The works were compared with those of 62 pairs, mostly from liquid drops on ceramics or glass and then raised by 28% (the median by which the solid metals' calculated surface energies exceed their liquids' measured surface tensions), and were 0.76 J/m² too high on average, most of all on nitrides, SiC and diamond, and their differences were worse than predicting none (1.04 against 0.54 J/m²). The dipole is unchecked. Where two metals' barriers were calculated to differ by 0.65 eV or more, the measured difference was typically a third of that, so a ranking of metals is the calculation's, and may not hold in real contacts. The 25 electron barriers that were calculated at 0.6 eV or less, with 1.5 eV or more for holes, were 0.5 eV too low on average. About a fifth of the library was added after this comparison: most of its magnets, ordered alloys and semimetals, every crystal of over 24 atoms, and those with Pr, Nd or a noble gas. Eleven electron barriers with those metals, seven of them Cr's, were then 0.77 eV off, or 0.43 without Cr on BN, which was 2.2 eV too low. Three more were stopped unfinished.", "properties": {"electron barrier": {"bar": "missed, with an error in a change of substrate of 0.63 eV, against a bar of 0.40 and 1.31 for predicting no change", "least_change_taken_as_resolved": "0.65 eV"}, "hole barrier": {"bar": "missed, with an error in a change of substrate of 0.80 eV, against a bar of 0.40 and 1.71 for predicting no change", "least_change_taken_as_resolved": "0.8 eV"}}, "failed": {"a barrier's change between two metals on one substrate": "an error of 0.44 eV, against a bar of 0.40 and 0.38 for predicting no change", "work of separation": "an error in a change of 1.04 J/m², against a bar of 0.45 and 0.54 for predicting no change"}}, "known_limit": "Against measurements of liquid metals on crystals with a gap, this method's works of separation did worse than predicting no change. They are those of ideal, clean faces, and can be many times the measured ones, above all on diamond, SiC and nitrides.", "warnings": ["Nothing tests how far the two crystals would react in time, or whether this interface could be grown. Other faces, endings or oxygen contents can give very different values."], "substrate": {"formula": "HfO2", "space_group": "P2_1/c", "lattice_lengths_A": [5.093, 5.17, 5.267], "face": "(111)", "cells_in_the_ending": 1, "outer_planes_before_relaxing": "O₂, O₂ at 0.6 Å, Hf₃ at 1.1 Å, Hf at 1.3 Å", "on_the_relaxed_bare_face": "each element's outermost atom lies at a depth of 0.0 Å for O and 0.9 Å for Hf", "hse06_gap_eV": 5.67, "r2scan_rvv10_gap_without_spin_orbit_coupling_eV": 4.57, "spin_orbit_coupling_included": true, "bare_ionisation_energy_eV": 8.06, "bare_electron_affinity_eV": 2.4}, "film": {"formula": "CuAl2", "space_group": "I4/mcm", "lattice_lengths_A": [5.99, 5.99, 4.791], "face": "(101)", "cells_in_the_ending": 1, "outer_planes_before_relaxing": "Al, Cu at 0.3 Å, Al at 0.7 Å, Al at 1.9 Å", "on_the_relaxed_bare_face": "each element's outermost atom lies at a depth of 0.0 Å for Al and 0.3 Å for Cu", "note": "The lattice lengths are the unstrained crystal's, and the bare levels the strained film's.", "bare_work_function_eV": 4.6}, "fit": "4 cells of CuAl₂(101) on 2 of HfO₂(111), with [10-1] along [10-1], in 97.4 Å² and 252 atoms; the film is strained by +3.9% and +2.0% in the plane and −2.8% along its normal", "values": {"electron_barrier_eV": 0.96, "hole_barrier_eV": 4.7, "work_of_separation_J_per_m2": 1.33, "shortest_distance_across_A": 1.77, "interface_dipole_eV": 1.25}, "standard_errors": {}, "definitions": {"electron_barrier_eV": "The substrate's conduction edge less the Fermi level.", "hole_barrier_eV": "The Fermi level less the substrate's valence edge.", "work_of_separation_J_per_m2": "The energy to part the interface into two relaxed slabs, with the film still strained.", "shortest_distance_across_A": "The shortest distance between an atom of the substrate and one of the film.", "interface_dipole_eV": "How far joining raises the film's levels against the substrate's, from where a common vacuum level puts them."}, "search": ["the learned potential PET-MAD, with D3's dispersion, relaxed 32 placings, and has a work of separation of 1.48 J/m² for this one", "HfO₂ ends, before relaxing and in one cell of its face, in O₂, O₂ at 0.6 Å, Hf₃ at 1.1 Å, Hf at 1.3 Å", "CuAl₂ ends, before relaxing and in one cell of its face, in Al, Cu at 0.3 Å, Al at 0.7 Å, Al at 1.9 Å"], "other_endings": [], "bonding": "shortest distance across 1.77 Å (Al–O, the film's atom first); contacts within 1.17 times their covalent radii and 0.7 Å of both atoms' shortest: Al–O 7.2 per nm² at 1.77–1.97 Å, Cu–Hf 4.1 per nm² at 2.84–2.99 Å, Al–Hf 1.0 per nm² at 3.41 Å", "structure": {"cell_A": [[4.178, 6.707, 0.0], [-10.337, 6.707, 0.0], [0.0, 0.0, 46.08]], "symbols": "O O O O Hf Hf Hf Hf O O O O O O O O Hf Hf Hf Hf O O O O O O O O Hf Hf Hf Hf O O O O O O O O Hf Hf Hf Hf O O O O O O O O Hf Hf Hf Hf O O O O O O O O Hf Hf Hf Hf O O O O O O O O Hf Hf Hf Hf O O O O O O O O Hf Hf Hf Hf O O O O O O O O Hf Hf Hf Hf O O O O O O O O Hf Hf Hf Hf O O O O O O O O Hf Hf Hf Hf O O O O O O O O Hf Hf Hf Hf O O O O O O O O Hf Hf Hf Hf O O O O O O O O Hf Hf Hf Hf O O O O Al Cu Al Al Cu Al Al Cu Al Al Cu Al Al Cu Al Al Cu Al Al Cu Al Al Cu Al Al Cu Al Al Cu Al Al Cu Al Al Cu Al Al Cu Al Al Cu Al Al Cu Al Al Cu Al Al Cu Al Al Cu Al Al Cu Al Al Cu Al Al Cu Al Al Cu Al Al Cu Al Al Cu Al Al Cu Al Al Cu Al Al Cu Al Al Cu Al", "substrate_atoms": 168, "positions_from_the_learned_potential_A": [[-4.29, 8.12, 7.11], [-7.19, 8.81, 7.37], [-2.01, 6.27, 7.42], [1.47, 5.43, 7.62], [3.31, 6.42, 8.05], [-7.52, 6.84, 8.12], [-5.31, 9.34, 8.3], [1.73, 3.39, 8.38], [-6.69, 10.98, 8.7], [-0.32, 3.4, 8.75], [-5.61, 7.57, 9.23], [-8.55, 8.25, 9.36], [-0.54, 5.86, 9.89], [3.81, 6.52, 10.08], [1.66, 4.09, 10.31], [-5.29, 9.81, 10.5], [-0.35, 4.08, 10.82], [-6.78, 11.27, 10.94], [-8.84, 7.26, 11.1], [-4.97, 7.73, 11.22], [-0.0, 2.0, 11.54], [-6.95, 7.68, 11.74], [-1.89, 5.28, 11.95], [2.54, 5.98, 12.2], [-7.28, 10.24, 12.66], [0.25, 4.25, 12.91], [-5.04, 8.6, 13.14], [-8.91, 7.53, 13.32], [-7.01, 8.5, 13.69], [-0.06, 2.28, 13.77], [2.09, 4.95, 13.92], [-1.29, 5.45, 14.0], [0.61, 6.42, 14.36], [-6.34, 12.05, 14.54], [1.79, 2.99, 14.77], [-1.02, 3.71, 15.03], [-0.51, 1.23, 15.47], [-6.41, 8.66, 15.73], [-1.35, 6.31, 15.95], [2.04, 5.24, 16.13], [-6.4, 12.91, 16.5], [0.55, 6.7, 16.58], [-4.56, 9.37, 16.73], [-7.94, 9.86, 16.81], [-6.05, 10.83, 17.18], [0.42, 3.05, 17.36], [-4.86, 7.41, 17.58], [-7.68, 8.12, 17.84], [0.09, 5.65, 18.28], [-2.72, 6.36, 18.54], [2.33, 4.02, 18.77], [-4.62, 9.65, 18.94], [0.36, 3.91, 19.31], [-6.11, 11.11, 19.39], [-8.13, 7.07, 19.54], [-4.26, 7.56, 19.62], [0.72, 1.83, 19.99], [-6.23, 7.46, 20.17], [-1.18, 5.11, 20.4], [3.27, 5.83, 20.65], [-6.54, 10.08, 21.14], [0.94, 4.05, 21.41], [-4.32, 8.35, 21.61], [-8.2, 7.35, 21.82], [-6.3, 8.31, 22.1], [0.64, 2.1, 22.23], [2.79, 4.8, 22.32], [-0.62, 5.26, 22.45], [1.26, 6.26, 22.81], [-5.66, 11.98, 22.99], [-7.85, 9.55, 23.23], [-0.38, 3.51, 23.51], [0.33, 1.11, 24.07], [-5.73, 8.41, 24.15], [-0.62, 6.06, 24.56], [2.69, 5.1, 24.56], [-2.64, 6.09, 25.03], [1.27, 6.62, 24.92], [-0.72, 2.48, 25.25], [-7.28, 9.75, 25.2], [-5.41, 10.58, 25.45], [1.07, 3.23, 25.89], [-4.21, 7.33, 26.01], [-7.25, 7.96, 26.1], [-1.21, 1.41, 7.11], [0.07, 8.81, 7.37], [-9.27, 6.27, 7.42], [-5.79, 5.43, 7.62], [-3.95, 6.42, 8.05], [-0.26, 6.84, 8.12], [-2.23, 2.63, 8.3], [-1.34, 10.1, 8.38], [-3.61, 4.27, 8.7], [-3.4, 10.11, 8.75], [1.65, 7.57, 9.23], [-1.29, 8.25, 9.36], [-7.8, 5.86, 9.89], [-3.44, 6.52, 10.08], [-5.6, 4.09, 10.31], [-2.21, 3.1, 10.5], [-3.43, 10.79, 10.82], [-3.7, 4.56, 10.94], [-1.58, 7.26, 11.1], [2.29, 7.73, 11.22], [-3.08, 8.71, 11.54], [0.3, 7.68, 11.74], [-4.97, 11.99, 11.95], [-4.71, 5.98, 12.2], [-4.2, 3.53, 12.66], [-2.83, 10.95, 12.91], [-1.96, 1.9, 13.14], [-1.65, 7.53, 13.32], [0.25, 8.5, 13.69], [-3.14, 8.99, 13.77], [-5.16, 4.95, 13.92], [-4.37, 12.15, 14.0], [-6.65, 6.42, 14.36], [-3.26, 5.34, 14.54], [-1.29, 9.7, 14.77], [-4.1, 10.42, 15.03], [-3.59, 7.94, 15.47], [0.85, 8.66, 15.73], [-8.61, 6.31, 15.95], [-5.22, 5.24, 16.13], [-3.32, 6.2, 16.5], [-6.71, 6.7, 16.58], [-1.48, 2.66, 16.73], [-0.69, 9.86, 16.81], [-2.97, 4.12, 17.18], [-2.66, 9.75, 17.36], [2.4, 7.41, 17.58], [-0.42, 8.12, 17.84], [-7.17, 5.65, 18.28], [-5.8, 13.07, 18.54], [-4.93, 4.02, 18.77], [-1.54, 2.94, 18.94], [-2.72, 10.62, 19.31], [-3.03, 4.4, 19.39], [-0.88, 7.07, 19.54], [-1.18, 0.86, 19.62], [-2.36, 8.53, 19.99], [1.03, 7.46, 20.17], [-4.26, 11.82, 20.4], [-3.99, 5.83, 20.65], [-3.47, 3.38, 21.14], [-2.1, 10.77, 21.37], [-1.23, 1.65, 21.64], [-0.94, 7.34, 21.8], [0.96, 8.33, 22.08], [-2.43, 8.8, 22.16], [-4.45, 4.82, 22.34], [-7.84, 5.27, 22.41], [-5.97, 6.21, 22.84], [-2.57, 5.2, 23.08], [-0.59, 9.55, 23.25], [-3.47, 10.19, 23.38], [-2.84, 7.78, 23.94], [-2.58, 1.8, 24.13], [-7.88, 5.9, 24.52], [-4.55, 5.07, 24.7], [-5.69, 12.65, 24.95], [-6.06, 6.54, 25.07], [-3.91, 9.23, 25.06], [-4.19, 3.02, 25.2], [-2.36, 3.97, 25.71], [-2.03, 9.62, 25.88], [3.11, 7.12, 26.03], [0.49, 8.05, 26.28], [0.05, 1.47, 38.97], [-7.96, 8.92, 38.77], [-8.33, 6.32, 38.37], [3.63, 6.13, 37.29], [-7.04, 10.31, 36.93], [1.2, 2.17, 36.52], [-8.29, 6.47, 35.47], [-6.23, 11.68, 35.1], [-6.64, 9.09, 34.77], [1.21, 2.2, 33.65], [-9.57, 6.33, 33.3], [-7.0, 6.5, 32.93], [-6.59, 9.18, 31.8], [-8.7, 7.74, 31.52], [-4.98, 11.77, 31.13], [-7.01, 6.45, 30.18], [-7.87, 9.14, 29.62], [0.55, 0.9, 29.37], [-4.73, 11.95, 28.23], [-6.88, 10.67, 28.03], [-7.03, 7.73, 27.84], [-5.12, 4.83, 38.97], [-2.8, 5.56, 38.77], [-3.16, 2.96, 38.37], [-1.53, 9.48, 37.29], [-1.87, 6.96, 36.93], [-3.97, 5.52, 36.52], [-3.12, 3.11, 35.47], [-1.06, 8.32, 35.1], [-1.48, 5.74, 34.77], [-3.96, 5.56, 33.65], [-4.4, 2.97, 33.3], [-1.83, 3.15, 32.93], [-1.48, 5.8, 31.83], [-3.64, 4.33, 31.5], [0.11, 8.41, 31.14], [-1.92, 3.23, 30.18], [-2.78, 5.62, 29.65], [-4.67, 4.08, 29.22], [0.35, 8.26, 28.1], [-1.78, 6.85, 27.9], [-1.9, 4.41, 27.55], [-5.61, 9.86, 38.97], [-3.29, 10.59, 38.77], [-3.66, 7.99, 38.37], [-6.21, 7.81, 37.29], [-6.54, 5.28, 36.93], [-4.47, 10.55, 36.52], [-3.62, 8.14, 35.47], [-5.74, 6.65, 35.1], [-6.15, 4.06, 34.77], [-4.45, 10.59, 33.65], [-4.89, 8.0, 33.3], [-2.33, 8.18, 32.93], [-6.17, 4.11, 31.86], [-4.07, 9.34, 31.44], [-4.53, 6.75, 31.14], [-2.36, 8.09, 30.05], [-3.1, 10.62, 29.59], [-5.17, 9.21, 29.19], [-4.31, 6.87, 27.85], [-6.37, 5.4, 27.91], [-2.07, 9.38, 27.7], [-0.44, 6.5, 38.97], [1.88, 7.24, 38.77], [1.51, 4.64, 38.37], [-1.04, 4.45, 37.29], [-1.38, 1.93, 36.93], [0.7, 7.2, 36.52], [1.55, 4.79, 35.47], [-0.57, 3.29, 35.1], [-0.98, 0.71, 34.77], [0.71, 7.23, 33.65], [0.27, 4.65, 33.3], [2.84, 4.83, 32.93], [-0.95, 0.78, 31.86], [1.07, 6.04, 31.49], [0.64, 3.43, 31.11], [2.83, 4.92, 30.18], [2.0, 7.36, 29.65], [-0.03, 5.71, 29.25], [0.97, 3.5, 27.74], [-1.1, 2.23, 28.17], [3.11, 6.32, 27.71]], "relaxed_positions_A": [[-4.29, 8.12, 7.11], [-7.19, 8.81, 7.37], [-2.01, 6.27, 7.42], [1.47, 5.43, 7.62], [3.31, 6.42, 8.05], [-7.52, 6.84, 8.12], [-5.31, 9.34, 8.3], [1.73, 3.39, 8.38], [-6.69, 10.98, 8.7], [-0.32, 3.4, 8.75], [-5.61, 7.57, 9.23], [-8.55, 8.25, 9.36], [-0.54, 5.86, 9.89], [3.81, 6.52, 10.08], [1.66, 4.09, 10.31], [-5.29, 9.81, 10.5], [-0.35, 4.08, 10.82], [-6.78, 11.27, 10.94], [-8.84, 7.26, 11.1], [-4.97, 7.73, 11.22], [-0.0, 2.0, 11.54], [-6.95, 7.68, 11.74], [-1.89, 5.28, 11.95], [2.54, 5.98, 12.2], [-7.28, 10.24, 12.66], [0.25, 4.25, 12.91], [-5.04, 8.6, 13.14], [-8.91, 7.53, 13.32], [-7.01, 8.5, 13.69], [-0.06, 2.28, 13.77], [2.09, 4.95, 13.92], [-1.29, 5.45, 14.0], [0.61, 6.42, 14.36], [-6.34, 12.05, 14.54], [1.79, 2.99, 14.77], [-1.02, 3.71, 15.03], [-0.51, 1.23, 15.47], [-6.41, 8.66, 15.73], [-1.35, 6.31, 15.95], [2.04, 5.24, 16.13], [-6.4, 12.91, 16.5], [0.55, 6.7, 16.58], [-4.56, 9.37, 16.73], [-7.94, 9.86, 16.81], [-6.05, 10.83, 17.18], [0.42, 3.05, 17.36], [-4.86, 7.41, 17.58], [-7.68, 8.12, 17.84], [0.09, 5.65, 18.28], [-2.72, 6.36, 18.54], [2.33, 4.02, 18.77], [-4.62, 9.65, 18.94], [0.36, 3.91, 19.31], [-6.11, 11.11, 19.39], [-8.13, 7.07, 19.54], [-4.26, 7.56, 19.62], [0.72, 1.83, 19.99], [-6.23, 7.46, 20.17], [-1.18, 5.11, 20.4], [3.27, 5.83, 20.65], [-6.55, 10.07, 21.1], [0.93, 4.06, 21.38], [-4.33, 8.41, 21.57], [-8.2, 7.36, 21.78], [-6.3, 8.31, 22.13], [0.64, 2.1, 22.27], [2.79, 4.79, 22.34], [-0.62, 5.25, 22.48], [1.28, 6.26, 22.79], [-5.65, 11.95, 22.96], [-7.83, 9.55, 23.21], [-0.36, 3.52, 23.51], [0.3, 1.09, 24.04], [-5.72, 8.39, 24.14], [-0.63, 6.12, 24.49], [2.7, 5.11, 24.52], [-2.64, 6.08, 25.04], [1.27, 6.61, 24.94], [-0.73, 2.47, 25.28], [-7.27, 9.76, 25.25], [-5.37, 10.58, 25.37], [1.06, 3.2, 25.84], [-4.21, 7.31, 26.0], [-7.26, 7.94, 26.09], [-1.21, 1.41, 7.11], [0.07, 8.81, 7.37], [-9.27, 6.27, 7.42], [-5.79, 5.43, 7.62], [-3.95, 6.42, 8.05], [-0.26, 6.84, 8.12], [-2.23, 2.63, 8.3], [-1.34, 10.1, 8.38], [-3.61, 4.27, 8.7], [-3.4, 10.11, 8.75], [1.65, 7.57, 9.23], [-1.29, 8.25, 9.36], [-7.8, 5.86, 9.89], [-3.44, 6.52, 10.08], [-5.6, 4.09, 10.31], [-2.21, 3.1, 10.5], [-3.43, 10.79, 10.82], [-3.7, 4.56, 10.94], [-1.58, 7.26, 11.1], [2.29, 7.73, 11.22], [-3.08, 8.71, 11.54], [0.3, 7.68, 11.74], [-4.97, 11.99, 11.95], [-4.71, 5.98, 12.2], [-4.2, 3.53, 12.66], [-2.83, 10.95, 12.91], [-1.96, 1.9, 13.14], [-1.65, 7.53, 13.32], [0.25, 8.5, 13.69], [-3.14, 8.99, 13.77], [-5.16, 4.95, 13.92], [-4.37, 12.15, 14.0], [-6.65, 6.42, 14.36], [-3.26, 5.34, 14.54], [-1.29, 9.7, 14.77], [-4.1, 10.42, 15.03], [-3.59, 7.94, 15.47], [0.85, 8.66, 15.73], [-8.61, 6.31, 15.95], [-5.22, 5.24, 16.13], [-3.32, 6.2, 16.5], [-6.71, 6.7, 16.58], [-1.48, 2.66, 16.73], [-0.69, 9.86, 16.81], [-2.97, 4.12, 17.18], [-2.66, 9.75, 17.36], [2.4, 7.41, 17.58], [-0.42, 8.12, 17.84], [-7.17, 5.65, 18.28], [-5.8, 13.07, 18.54], [-4.93, 4.02, 18.77], [-1.54, 2.94, 18.94], [-2.72, 10.62, 19.31], [-3.03, 4.4, 19.39], [-0.88, 7.07, 19.54], [-1.18, 0.86, 19.62], [-2.36, 8.53, 19.99], [1.03, 7.46, 20.17], [-4.26, 11.82, 20.4], [-3.99, 5.83, 20.65], [-3.49, 3.36, 21.09], [-2.11, 10.76, 21.33], [-1.24, 1.69, 21.6], [-0.94, 7.35, 21.76], [0.96, 8.33, 22.09], [-2.43, 8.8, 22.17], [-4.45, 4.81, 22.36], [-7.84, 5.27, 22.43], [-5.96, 6.21, 22.8], [-2.57, 5.16, 23.04], [-0.57, 9.54, 23.23], [-3.42, 10.2, 23.39], [-2.87, 7.75, 23.88], [-2.59, 1.78, 24.12], [-7.89, 5.97, 24.43], [-4.55, 5.06, 24.66], [-5.68, 12.63, 24.98], [-6.07, 6.51, 25.11], [-3.91, 9.19, 25.06], [-4.18, 3.01, 25.21], [-2.34, 3.98, 25.7], [-2.01, 9.59, 25.8], [3.12, 7.11, 26.03], [0.53, 8.06, 26.28], [0.12, 1.58, 38.97], [-7.89, 9.02, 38.76], [-8.26, 6.42, 38.37], [3.7, 6.23, 37.28], [-6.97, 10.42, 36.93], [1.27, 2.27, 36.52], [-8.22, 6.57, 35.47], [-6.16, 11.78, 35.09], [-6.57, 9.2, 34.76], [1.28, 2.31, 33.65], [-9.5, 6.43, 33.29], [-6.93, 6.61, 32.92], [-6.52, 9.28, 31.82], [-8.64, 7.82, 31.51], [-4.89, 11.87, 31.13], [-6.9, 6.52, 30.1], [-7.8, 9.19, 29.65], [0.61, 0.95, 29.35], [-4.7, 11.98, 28.18], [-6.89, 10.66, 27.92], [-7.06, 7.81, 27.83], [-5.05, 4.93, 38.97], [-2.73, 5.67, 38.76], [-3.09, 3.07, 38.37], [-1.46, 9.59, 37.28], [-1.8, 7.06, 36.93], [-3.9, 5.63, 36.52], [-3.05, 3.22, 35.47], [-0.99, 8.43, 35.09], [-1.41, 5.85, 34.76], [-3.89, 5.66, 33.65], [-4.33, 3.08, 33.29], [-1.76, 3.26, 32.92], [-1.42, 5.91, 31.83], [-3.6, 4.42, 31.47], [0.18, 8.49, 31.12], [-1.88, 3.29, 30.13], [-2.71, 5.69, 29.64], [-4.65, 4.22, 29.17], [0.35, 8.32, 28.11], [-1.78, 6.89, 27.79], [-1.84, 4.47, 27.54], [-5.54, 9.96, 38.97], [-3.22, 10.7, 38.76], [-3.59, 8.1, 38.37], [-6.14, 7.91, 37.28], [-6.47, 5.39, 36.93], [-4.4, 10.66, 36.52], [-3.55, 8.25, 35.47], [-5.67, 6.75, 35.09], [-6.08, 4.17, 34.76], [-4.38, 10.69, 33.65], [-4.82, 8.11, 33.29], [-2.26, 8.29, 32.92], [-6.12, 4.21, 31.85], [-4.0, 9.41, 31.41], [-4.45, 6.86, 31.11], [-2.26, 8.17, 29.95], [-3.06, 10.69, 29.57], [-5.16, 9.29, 29.17], [-4.32, 6.91, 27.89], [-6.37, 5.45, 27.81], [-2.04, 9.5, 27.63], [-0.37, 6.61, 38.97], [1.95, 7.35, 38.76], [1.58, 4.74, 38.37], [-0.97, 4.56, 37.28], [-1.31, 2.03, 36.93], [0.77, 7.3, 36.52], [1.62, 4.9, 35.47], [-0.5, 3.4, 35.09], [-0.91, 0.82, 34.76], [0.78, 7.34, 33.65], [0.34, 4.76, 33.29], [2.91, 4.93, 32.92], [-0.9, 0.89, 31.83], [1.13, 6.09, 31.46], [0.68, 3.5, 31.07], [2.93, 4.96, 30.12], [2.03, 7.41, 29.63], [-0.02, 5.81, 29.24], [1.01, 3.55, 27.71], [-1.06, 2.27, 28.14], [3.17, 6.35, 27.73]], "largest_force_eV_per_A": 0.058}, "run_times": ["structure search with the learned potential PET-MAD and D3 (252 atoms): 438 s on 16 vCPUs (AMD EPYC).", "r²SCAN+rVV10 potentials and edges of a bulk crystal in our DFT code (12 atoms): 13 s on 16 vCPUs (AMD EPYC).", "HSE06 band edges of a bulk crystal in our DFT code (12 atoms): 9 s on 16 vCPUs (AMD EPYC).", "r²SCAN+rVV10 relaxation of a slab in our DFT code, 3 runs (84 to 252 atoms): 181 to 1,497 s each on 16 vCPUs (AMD EPYC, Intel Xeon).", "r²SCAN+rVV10 single point of a slab in our DFT code (252 atoms): 711 s on 60 vCPUs (Intel Xeon).", "r²SCAN+rVV10 single point of a slab in our DFT code, 2 runs (84 to 168 atoms): 190 to 812 s each on 16 vCPUs (Intel Xeon)."]}